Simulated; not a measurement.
{"formula": "Mn3Al2Si3", "space_group": "P-1", "property": "orbital make-up of the electronic states", "method": {"name": "r²SCAN, with Löwdin's projections of the states", "program": "our DFT code", "known_error": "In our tests on 61 crystals, our DFT code and VASP agreed within 0.05 eV on a centre and 1 point on a share nine times in ten, but another choice of orbitals often changes a share by 10 to 60% of itself, and typically moves a centre by 0.1 eV, or by 0.3 for an early metal's d and 0.7 for a metal's p."}, "notes": ["Our DFT code projects the states on free atoms' orbitals, made orthogonal by Löwdin's method, and our own script averages over energy, so counts and shares are approximate.", "A shell's centre is the mean energy of the middle 80% of its filled states, over all its element's atoms, and its marks are the means around their 10% and 90% points. Its count includes its share of the bonds, so a formally empty shell has one too.", "Energies are from the Fermi level, and states are counted down to −12 eV, or −17 for Al 3p and Si 3p. A shell may have gaps between its marks, so its centre is a mean and needn't be a level. Weight in a distant band can pull a mark far out, and the centre too.", "Densities of states are of both spins, and are converged to about 5%, except beside narrow peaks and in dips. Those at the Fermi level are averaged over about 0.1 eV, so beside a steep edge they take in its tail.", "The rest of the states lies in shells that aren't named, such as most elements' outer s, or in no orbital, as between the atoms. Most metals' empty p shells aren't projected on, so their neighbours' counts and shares take in part of that weight.", "The remaining notes are on the crystal's structure and ground state.", "r²SCAN can give a metal moments that are too large, or that the real one lacks, and can choose the wrong order."], "caution": "The crystal's structure or ground state is in some doubt; see the notes after the results.", "values": {"filled_shells": {"Mn 3d": {"electrons_per_atom": 6.1, "centre_eV": -2.31, "lower_mark_eV": -4.8, "upper_mark_eV": -0.7}, "Al 3p": {"electrons_per_atom": 2.1, "centre_eV": -4.78, "lower_mark_eV": -10.2, "upper_mark_eV": -1.4}, "Si 3p": {"electrons_per_atom": 2.8, "centre_eV": -4.58, "lower_mark_eV": -8.9, "upper_mark_eV": -1.6}}, "states_at_the_fermi_level_per_eV_per_atom": 0.31, "mean_states_per_eV_per_atom_in_ranges_from_the_fermi_level": {"−1.5 to 0 eV": 0.58, "−0.3 to 0 eV": 0.4, "0 to 0.3 eV": 0.37, "0 to 1.5 eV": 0.49}, "shares_at_the_fermi_level_percent": {"Mn 3d": 72, "Si 3p": 11, "Al 3p": 7, "the rest": 10}, "states_at_the_fermi_level_per_eV_per_atom_of_its_element": {"Mn 3d": 0.59, "Al 3p": 0.085, "Si 3p": 0.09}}, "structure": {"cell": {"a": 4.698, "b": 6.312, "c": 7.54, "alpha": 99.7, "beta": 106.91, "gamma": 101.34}, "sites": [["Mn", "2i", 0.0201, 0.3006, 0.4077], ["Mn", "2i", 0.1263, 0.3269, 0.0625], ["Mn", "2i", 0.3867, 0.0451, 0.2292], ["Al", "2i", 0.0783, 0.6617, 0.275], ["Al", "2i", 0.4084, 0.6787, 0.0213], ["Si", "2i", 0.1658, 0.9882, 0.8817], ["Si", "2i", 0.2754, 0.046, 0.5278], ["Si", "2i", 0.4541, 0.5645, 0.6525]], "relaxed_in": "r²SCAN", "starting_structure": "a guess, made by putting other elements into another crystal's structure, and relaxing or resizing it with learned potentials"}, "ground_state": {"method": "r²SCAN", "program": "our DFT code", "energy_above_hull_meV_per_atom": 78, "magnetic_order": "antiferromagnetic"}, "notes_on_the_results": {"notes": ["Within 1.5 eV of the Fermi level the density of states, per eV and atom and averaged over about 0.1 eV, is highest (1.02) at the lower end of that range. Within 1.5 eV of the Fermi level it is lowest (0.29) at +0.05 eV.", "The remaining notes are on the crystal's structure and ground state.", "Against the structure on which the magnetic orders were first compared, the lowest one's relaxation strains the crystal by up to 3.7% and shifts atoms by up to 0.42 Å."]}, "run_times": {"this_property": ["Our DFT code, r²SCAN single point with density of states (32 atoms, 120 k-points, 900-point k-mesh for the density of states, spin-polarised): 4.8 min on 16 vCPUs (AMD EPYC)."]}}